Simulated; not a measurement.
{"property": "how strain changes a point defect's energies", "host": "wurtzite ZnO", "formula": "ZnO", "defect": "Ti on a site of Zn", "symbol": "Ti_Zn", "method": "Plane-wave PAW DFT, in a supercell of 140 sites with one k-point away from Γ, Gaussian smearing of 0.01 eV and no symmetry, at 0 K and without vibrations, dispersion or spin–orbit coupling. Each charge starts from its own lowest site, structure and spin, which a search of many sites, rebonded shapes and random moves had found in r²SCAN and HSE06, without strain. HSE06 relaxed the atoms to 0.005 eV/Å without strain, and to 0.01 at each strain of the series. DD-r²SCAN and r²SCAN each moved the atoms again, without strain. Each method has its own lattice and elastic constants, and its cutoff's middle is 510 eV in HSE06, 570 eV in DD-r²SCAN and 570 eV in r²SCAN. DD-r²SCAN is a dielectric-dependent global hybrid on r²SCAN, whose 23.1% of exact exchange is the inverse of r²SCAN's optical permittivity. Each relaxed cell was searched for lower electronic states. A strained one starts from the unstrained structure and magnetic order, so another form may come lower under strain. Dipoles come from the stress less the perfect supercell's, averaged over the defect's own symmetry. Charged formation energies have Kumagai and Oba's correction, with r²SCAN's static permittivity and its slope in the strain. Their dipoles take the band edge's own slope, in place of the program's estimated offset.", "known_error": "Against measurements, and as a share of their mean size, HSE06 missed the volumes of 12 dopants in Si, Ge, GaAs and diamond by 20% on average, the pressure shifts of 16 levels in Si, Ge, GaAs and InP by 19%, and the traceless dipoles of 6 defects in Si and diamond by 26%, with every clear sign right. Most of those levels' shifts are largely the band's own. No other host was checked, and so no oxide or nitride.", "definitions": "Strain and stress are positive in tension. The conventional cell's a lies along x and its b in the plane of x and y, and tensors are listed as xx, yy, zz, yz, xz and xy. The elastic dipole is minus the formation energy's slope in the strain, with the atoms' chemical potentials fixed. The relaxation volume is that energy's slope in the pressure, where 1 Å³ is 6.24 meV/GPa. It's the crystal's change of volume at a fixed number of sites. An atom's listed neighbours are only its nearest, and may leave out bonds that are over about a tenth longer. A charged defect's values depend on where its electrons go, and have the Fermi level tied to the valence band's top unless they name the conduction band. Where a strain splits either edge, dipoles and slopes take its mean, while the series takes the highest valence state and the lowest conduction one. Under biaxial strain the crystal is a film on the named plane with a free face, and under uniaxial stress a bar along the named direction with free sides, both by linear elasticity. The values hold only for the printed form and its copies under the host's symmetry. Any form on an unlike site or along an unlike bond (basal instead of along c, or the reverse) wasn't strained, though it can lie close in energy and have slopes of the other sign.", "notes": [], "host_crystal": {"space_group": "P6_3mc", "a_b_c_Å": {"HSE06": [3.249, 3.249, 5.221], "DD-r²SCAN": [3.226, 3.226, 5.176], "r²SCAN": [3.236, 3.236, 5.211]}, "volume_per_atom_Å3": {"HSE06": 11.94, "DD-r²SCAN": 11.66, "r²SCAN": 11.81}, "bulk_modulus_GPa": {"HSE06": 145, "DD-r²SCAN": 158, "r²SCAN": 150}, "elastic_constants_in_HSE06_GPa": {"C11": 213, "C12": 121, "C13": 105, "C33": 219, "C44": 43, "C66": 46}, "band_gap_eV": {"HSE06": 2.52, "DD-r²SCAN": 3.41, "r²SCAN": 1.26}, "gap_under_pressure_meV_per_GPa": {"HSE06": 16.1, "DD-r²SCAN": 15.4, "r²SCAN": 10.3}, "dipole_to_add_per_unit_charge_for_the_conduction_band_in_HSE06_eV": [1.6, 1.6, 3.6, 0.0, 0.0, 0.0]}, "states": [{"charge": 2, "net_spin_μB": 0, "structure_in_HSE06": {"point_group_within_0.1_Å": "3m", "in_words": "One Ti has 4 O at 1.83 Å, and lies on a site of Zn, which in the perfect crystal has 4 neighbours at a mean 1.98 Å.", "nearest_atoms_Å": ["Ti 0.00 0.00 0.00", "O 0.00 -1.74 -0.56", "O 1.51 0.87 -0.56", "O -1.51 0.87 -0.56", "O 0.00 0.00 1.83"]}, "Bader_charges_and_volumes_in_HSE06": "Ti +2.31 e and 8.0 Å³; the perfect host's O -1.31 e and 13.4 Å³; the perfect host's Zn +1.31 e and 10.4 Å³", "elastic_dipole_eV": {"HSE06": [8.0, 8.0, 5.0, 0.0, 0.0, 0.0], "DD-r²SCAN": [8.5, 8.5, 5.4, 0.0, 0.0, 0.0], "r²SCAN": [8.7, 8.7, 6.1, 0.0, 0.0, 0.0]}, "relaxation_volume_Å3": {"HSE06": 7.7, "DD-r²SCAN": 7.5, "r²SCAN": 8.3}, "relaxation_volume_with_the_Fermi_level_at_the_conduction_band_Å3": {"HSE06": 12.8, "DD-r²SCAN": 12.4, "r²SCAN": 11.6}, "slopes_of_the_formation_energy": {"meV_per_%_of_biaxial_strain": {"(0 0 1)": {"HSE06": -111, "DD-r²SCAN": -113, "r²SCAN": -112}}, "meV_per_%_of_strain_under_uniaxial_stress": {"[1 0 0]": {"HSE06": -31, "DD-r²SCAN": -31, "r²SCAN": -29}}}}], "agreement_of_the_methods": "Each of the defect's volumes and slopes has 3 methods. Of the 4 that aren't close to zero, they agree on every sign, and their range is a median 8% of the largest size.", "series_in_HSE06": {"hydrostatic_pressure": {"volume_change_%": [-1.5, 0.0, 1.5], "pressure_GPa": [2.25, 0.0, -2.1], "band_gap_eV": [2.559, 2.524, 2.489], "charge_+2": {"change_in_formation_energy_meV": [104, 0, -105], "the_same_at_the_conduction_band_meV": [174, 0, -175], "mean_distance_from_Ti_to_its_4_nearest_O_Å": [1.826, 1.83, 1.833]}}, "biaxial_strain_on_(0 0 1)": {"strain_%": [-2.0, -1.0, 0.0, 1.0, 2.0], "stress_GPa": [-4.88, -2.39, 0.0, 2.27, 4.43], "volume_change_per_unit_strain": 1.04, "band_gap_eV": [2.508, 2.519, 2.524, 2.523, 2.516], "rise_of_the_valence_top_beyond_its_mean_slope_meV": [2, 1, 0, 1, 3], "charge_+2": {"change_in_formation_energy_meV": [213, 109, 0, -116, -238], "the_same_at_the_conduction_band_meV": [181, 99, 0, -118, -254], "mean_distance_from_Ti_to_its_4_nearest_O_Å": [1.823, 1.826, 1.83, 1.833, 1.836]}}, "uniaxial_stress_along_[1 0 0]": {"strain_%": [-1.0, 0.0, 1.0], "stress_GPa": [-1.33, 0.0, 1.3], "volume_change_per_unit_strain": 0.29, "band_gap_eV": [2.506, 2.524, 2.507], "rise_of_the_valence_top_beyond_its_mean_slope_meV": [17, 0, 16], "charge_+2": {"change_in_formation_energy_meV": [65, 0, 0], "the_same_at_the_conduction_band_meV": [29, 0, -35], "mean_distance_from_Ti_to_its_4_nearest_O_Å": [1.829, 1.83, 1.83]}}}, "run_times": ["HSE06 relaxation and search for lower states of the perfect supercell, in the DFT code (140 atoms): 24 s on one H200.", "HSE06 relaxation and search for lower states, in the DFT code (140 atoms): 1,361 s on 16 vCPUs (AMD EPYC 9755).", "HSE06 relaxations and searches for lower states under strain of the perfect supercell, in the DFT code (140 atoms): 40 s on one H100.", "HSE06 relaxations and searches for lower states under strain of the perfect supercell, in the DFT code, 2 runs (140 atoms): 40 to 72 s each on one H200.", "HSE06 relaxations and searches for lower states under strain, in the DFT code (140 atoms): 16,792 s on 16 vCPUs (Intel Xeon).", "DD-r²SCAN relaxation and search for lower states of the perfect supercell, in the DFT code (140 atoms): 31 s on one H200.", "DD-r²SCAN relaxation and search for lower states, in the DFT code (140 atoms): 48 s on one H100.", "r²SCAN relaxation and search for lower states of the perfect supercell, in the DFT code (140 atoms): 112 s on 8 vCPUs (AMD EPYC).", "r²SCAN relaxation and search for lower states, in the DFT code (140 atoms): 215 s on 8 vCPUs (Intel Xeon)."]}